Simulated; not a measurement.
{"formula": "Sr6InRu2O12", "space_group": "C2/m", "property": "orbital make-up of the electronic states", "method": {"name": "r²SCAN, with Löwdin's projections of the states", "program": "our DFT code", "known_error": "In our tests on 61 crystals, our DFT code and VASP agreed within 0.05 eV on a centre and 1 point on a share nine times in ten, but another choice of orbitals often changes a share by 10 to 60% of itself, and typically moves a centre by 0.1 eV, or by 0.3 for an early metal's d and 0.7 for a metal's p."}, "notes": ["Our DFT code projects the states on free atoms' orbitals, made orthogonal by Löwdin's method, and our own script averages over energy, so counts and shares are approximate.", "A shell's centre is the mean energy of the middle 80% of its filled states, over all its element's atoms, and its marks are the means around their 10% and 90% points. Its count includes its share of the bonds, so a formally empty shell has one too.", "What a shell has below the lowest energy that is counted, as in the 2s bands of N, O and F, is left out, so its count can be short.", "Energies are from the Fermi level, and states are counted down to −12 eV, or −17 for In 5s. A shell may have gaps between its marks, so its centre is a mean and needn't be a level. Weight in a distant band can pull a mark far out, and the centre too.", "Densities of states are of both spins, and are converged to about 5%, except beside narrow peaks and in dips. Those at the Fermi level are averaged over about 0.1 eV, so beside a steep edge they take in its tail.", "The rest of the states lies in shells that aren't named, such as most elements' outer s, or in no orbital, as between the atoms. Most metals' empty p shells aren't projected on, so their neighbours' counts and shares take in part of that weight.", "The empty d shell of Sr is projected on for the shares, and not for the counts.", "The d shell of Sr is wide enough to take in part of the neighbours' states, so its weight at the Fermi level can be too high.", "These states are calculated without spin–orbit coupling, which would split In 5p.", "The remaining notes are on the crystal's structure and ground state.", "Without a U, r²SCAN can turn an insulating oxide or halide with moments into a metal.", "r²SCAN can give a metal moments that are too large, or that the real one lacks, and can choose the wrong order."], "caution": "The crystal's structure or ground state is in some doubt; see the notes after the results.", "values": {"filled_shells": {"In 5s": {"electrons_per_atom": 0.5, "centre_eV": -7.21, "lower_mark_eV": -8.6, "upper_mark_eV": -3.8}, "In 5p": {"electrons_per_atom": 0.7, "centre_eV": -5.08, "lower_mark_eV": -7.3, "upper_mark_eV": -3.0}, "Ru 4d": {"electrons_per_atom": 5.7, "centre_eV": -4.84, "lower_mark_eV": -7.3, "upper_mark_eV": -1.1}, "O 2p": {"electrons_per_atom": 5.1, "centre_eV": -3.76, "lower_mark_eV": -6.5, "upper_mark_eV": -2.2}}, "states_at_the_fermi_level_per_eV_per_atom": 0.22, "mean_states_per_eV_per_atom_in_ranges_from_the_fermi_level": {"−1.5 to 0 eV": 0.14, "−0.3 to 0 eV": 0.067, "0 to 0.3 eV": 0.32, "0 to 1.5 eV": 0.17}, "shares_at_the_fermi_level_percent": {"Ru 4d": 64, "O 2p": 29, "Sr 4d": 5, "the rest": 2}, "states_at_the_fermi_level_per_eV_per_atom_of_its_element": {"Sr 4d": 0.04, "In 5s": 0.0, "In 5p": 0.01, "Ru 4d": 1.44, "O 2p": 0.11}}, "structure": {"cell": {"a": 17.016, "b": 5.668, "c": 6.861, "beta": 114.34}, "sites": [["Sr", "4i", 0.1204, 0, 0.7147], ["Sr", "4i", 0.2128, 0, 0.2879], ["Sr", "4i", 0.4494, 0, 0.713], ["In", "2a", 0, 0, 0], ["Ru", "4i", 0.3316, 0, 0.0038], ["O", "4e", 0.25, 0.25, 0], ["O", "4i", 0.0616, 0, 0.337], ["O", "4i", 0.2799, 0, 0.6844], ["O", "4i", 0.3806, 0, 0.3197], ["O", "8j", 0.0866, 0.2628, -0.0073]], "relaxed_in": "r²SCAN", "starting_structure": "a guess, made by putting other elements into another crystal's structure, and relaxing or resizing it with learned potentials"}, "ground_state": {"method": "r²SCAN", "program": "our DFT code", "energy_above_hull_meV_per_atom": 0, "magnetic_order": "ferromagnetic", "kind_of_order_is_decided_in_this_method": false}, "notes_on_the_results": {"notes": ["Within 1.5 eV of the Fermi level the density of states, per eV and atom and averaged over about 0.1 eV, is highest (0.49) at +0.60 eV. It stays above half of that from +0.48 to +0.72 eV. Unaveraged, it is under 0.002, as in a gap or a very light band, from about +0.82 to +1.17 eV.", "The remaining notes are on the crystal's structure and ground state.", "The magnetic order is undecided, since the lowest states are too close to rank with confidence.", "The ground state leaves out spin–orbit coupling, which is strong on Ru, and can change or remove the moments, and with them the order and any gap."]}, "run_times": {"this_property": ["Our DFT code, r²SCAN single point with density of states, 2 runs (21 atoms, 294 k-points, 1,859-point k-mesh for the density of states, spin-polarised): 9.1 to 10 min each on 16 vCPUs (AMD EPYC).", "Of these, the runs added for the analysis of the shells (methods run: r²SCAN) used 2.8 vCPU-hours.", "Of these, the runs added for the analysis of the Fermi level (methods run: r²SCAN) used 2.4 vCPU-hours.", "A calculation may also rest on runs that weren't added for it."]}}